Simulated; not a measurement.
{"series": "Paramagnetic pairs with an interstitial Fe in silicon, at the charge 0", "what_changes": "its partner (a small v is a vacancy)", "about": "These values are gathered from the members' own records, and the series may have further members that aren't given here. A pair of members is compared in the methods that have both. The methods disagree on it if two put it in opposite orders, each by more than any stated margin, and it's otherwise too close to tell if one is within that margin. Signs are counted likewise. A percentage is null where the mean size is within the margin. Agreement between methods doesn't show that they're right.", "quantities": [{"quantity": "the principal hyperfine coupling of ²⁹Si, for the shell and along the axis where it's largest in HSE06, in MHz", "methods_and_checks": ["These are calculated by DFT in VASP, in HSE06, a dielectric-dependent PBE0, r²SCAN and PBEsol, all at HSE06's static structure, with no spin–orbit coupling. Even in the hybrids, a small isotropic part can be off by tens of per cent or more for that reason, as each record's tests on radicals show. Each cell has one k-point. For the same spin density a coupling goes as 1/S. Against measured couplings, HSE06's median error in size was 7% for nuclei other than transition-metal guests' own, which passed our check, and 39% for those, which missed it: d³ and d⁵ ions were too small, and the d⁷ and d⁸ ions of Co, Ni and Cu too large."], "members": [{"member": "Al_Si, S = 3/2", "HSE06": -13.6, "DD-PBE0": -16.5, "r²SCAN": -18.3, "PBEsol": -17.7}, {"member": "Au_Si, S = 3/2", "note": "In PBEsol this coupling differs between the one k-point and a mesh by 16% of the larger. In PBEsol its spin has another shape than in HSE06, and is probably another state's.", "HSE06": -20.6, "DD-PBE0": -24.4, "r²SCAN": -26.3, "PBEsol": -22.0}, {"member": "B_Si, S = 3/2", "note": "In PBEsol this coupling differs between the one k-point and a mesh by 16% of the larger.", "HSE06": -17.1, "DD-PBE0": -19.8, "r²SCAN": -20.6, "PBEsol": -18.2}, {"member": "Ga_Si, S = 3/2", "note": "In PBEsol this coupling differs between the one k-point and a mesh by 11% of the larger.", "HSE06": -11.0, "DD-PBE0": -13.0, "r²SCAN": -13.7, "PBEsol": -13.0}, {"member": "H_i, S = 3/2", "note": "In PBEsol this coupling differs between the one k-point and a mesh by 19% of the larger.", "HSE06": -28.3, "DD-PBE0": -38.6, "r²SCAN": -45.0, "PBEsol": -35.1}, {"member": "In_Si, S = 3/2", "note": "In PBEsol this coupling differs between the one k-point and a mesh by 13% of the larger.", "HSE06": -6.03, "DD-PBE0": -6.34, "r²SCAN": -5.2, "PBEsol": -6.38}, {"member": "Zn_Si, S = 2", "HSE06": -23.4, "DD-PBE0": -22.8, "r²SCAN": -25.7, "PBEsol": -19.7}], "agreement": {"margin": 1.0, "all methods": {"on_each_member's_sign": {"agree": 7, "disagree": 0}, "on_each_pair's_order": {"agree": 19, "disagree": 1, "too_close_to_tell": 1}}, "DD-PBE0 against HSE06": {"on_each_member's_sign": {"agree": 7, "disagree": 0}, "on_each_pair's_order": {"agree": 20, "disagree": 1}, "mean_difference": -3.06, "mean_absolute_difference_as_percent_of_the_mean_size": 18.8, "mean_absolute_difference_in_changes_between_members_as_percent_of_their_mean_size": 41.2}, "r²SCAN against HSE06": {"on_each_member's_sign": {"agree": 7, "disagree": 0}, "on_each_pair's_order": {"agree": 20, "disagree": 0, "too_close_to_tell": 1}, "mean_difference": -4.97, "mean_absolute_difference_as_percent_of_the_mean_size": 30.4, "mean_absolute_difference_in_changes_between_members_as_percent_of_their_mean_size": 62.3}, "PBEsol against HSE06": {"on_each_member's_sign": {"agree": 7, "disagree": 0}, "on_each_pair's_order": {"agree": 19, "disagree": 1, "too_close_to_tell": 1}, "mean_difference": -1.72, "mean_absolute_difference_as_percent_of_the_mean_size": 16.2, "mean_absolute_difference_in_changes_between_members_as_percent_of_their_mean_size": 40.5}}}]}